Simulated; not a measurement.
{"formula": "La5Pd2O12", "space_group": "C2/m", "property": "plasma frequency and Fermi velocity", "method": {"name": "r²SCAN", "program": "The DFT code and BoltzTraP2 26.3.1", "known_error": "In our tests on 28 metals, its plasma frequencies missed the measured ones by 13% in the median and were mostly too high, most of all in the magnets Fe and FeSn, at 1.7 and 2.6 times the measured."}, "notes": ["BoltzTraP2 interpolated the bands from 516 irreducible k-points. The sums over the Fermi surface are at 300 K, without spin–orbit coupling. The plasma frequency is Drude's, unscreened. All electrons are taken to have one mean free path λ, which isn't calculated. Correlations that make electrons heavier are left out.", "These are the figures of the magnetic order that is given, and can change much with that order.", "The remaining notes are on the crystal's structure and ground state.", "Without a U, r²SCAN can turn an insulating oxide or halide with moments into a metal.", "r²SCAN can give a metal moments that are too large, or that the real one lacks, and can choose the wrong order."], "structure": {"cell": {"a": 12.972, "b": 6.096, "c": 7.704, "beta": 107.12}, "sites": [["La", "2a", 0, 0, 0], ["La", "4i", 0.305, 0, 0.6628], ["La", "4i", 0.3068, 0, 0.1433], ["Pd", "4h", 0, 0.2457, 0.5], ["O", "4i", 0.0001, 0, 0.669], ["O", "4i", 0.499, 0, 0.6701], ["O", "8j", 0.1536, 0.2477, 0.0773], ["O", "8j", 0.1599, 0.261, 0.5794]], "relaxed_in": "r²SCAN", "starting_structure": "a guess, made by putting other elements into another crystal's structure, and relaxing or resizing it with learned potentials"}, "values": {"plasma_frequency_eV": 0.73, "rms_fermi_velocity_1e5_m_per_s": 0.91, "resistivity_times_mean_free_path_1e-16_ohm_m2": 90.9, "lowest_plasma_frequency_eV": 0.48, "highest_plasma_frequency_eV": 0.91, "resistivity_times_mean_free_path_along_best_axis_1e-16_ohm_m2": 62.1, "resistivity_times_mean_free_path_along_worst_axis_1e-16_ohm_m2": 181, "spin_polarisation_of_current_percent": -99}, "ground_state": {"method": "r²SCAN", "program": "dft", "energy_above_hull_meV_per_atom": 0, "magnetic_order": "ferromagnetic"}, "notes_on_the_results": {"notes": ["The plasma frequency is 0.91 eV along b, 0.73 at 2° from a and 0.48 at 2° from the normal to the ab plane, with a root mean square of 0.73.", "The resistivity times λ is 62.1 × 10⁻¹⁶ Ω m² along b, 87.7 at 3° from a and 181 at 3° from the normal to the ab plane, with a harmonic mean of 90.9.", "The mean plasma frequency is 0.06 eV for the majority spin and 0.73 eV for the minority spin, which add in squares. In these sums the two spins have 0.01 and 0.37 states per eV and atom, with root-mean-square velocities of 0.58 and 0.92 × 10⁵ m/s. With one relaxation time, the current's spin polarisation is 99%, in favour of the minority spin."]}, "run_times": {"this_property": ["r²SCAN single point with band energies, 5 runs (19 atoms, 300 k-points, spin-polarised): from 40 s (bands at 72 k-points) to 87 s (bands at 516 k-points) on 16 vCPUs (AMD EPYC), summing to 6.1 min.", "BoltzTraP2, band interpolation and Boltzmann transport, 3 runs (19 atoms, 11 bands): from 3 s (72 irreducible k-points) to 4 s (516 irreducible k-points) on 4 vCPUs (AMD EPYC), summing to 10 s.", "Together these used 99 vCPU-minutes."]}}